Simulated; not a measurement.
{"series": "Pairs of B on a site of Si with a defect on a site of C in 3C-SiC, at the charge +1", "what_changes": "the partner", "about": "These values are gathered from the members' own records, and the series may have further members that aren't given here. A pair of members is compared in the methods that have both. The methods disagree on it if two put it in opposite orders, each by more than any stated margin, and it's otherwise too close to tell if one is within that margin. Signs are counted likewise. A percentage is null where the mean size is within the margin. Agreement between methods doesn't show that they're right.", "quantities": [{"quantity": "the relaxation volume with the Fermi level tied to the conduction band's edge, in Å³", "methods_and_checks": ["Plane-wave PAW DFT, from supercells' stresses, with each method on its own lattice. Against measurements, and as a share of their mean size, HSE06 missed the volumes of 12 dopants in Si, Ge, GaAs and diamond by 20% on average, the pressure shifts of 16 levels in Si, Ge, GaAs and InP by 19%, and the traceless dipoles of 6 defects in Si and diamond by 26%, with every clear sign right. Most of those levels' shifts are largely the band's own. No other host was checked, and so no oxide or nitride."], "members": [{"member": "B on a site of C", "HSE06": -1.0, "DD-r²SCAN": -0.7, "r²SCAN": -0.9}, {"member": "O on a site of C", "HSE06": -7.0, "DD-r²SCAN": -7.0, "r²SCAN": -7.0}, {"member": "a vacancy of C", "HSE06": -7.3, "DD-r²SCAN": -7.0, "r²SCAN": -7.0}], "agreement": {"margin": 0.7, "all methods": {"on_each_member's_sign": {"agree": 2, "disagree": 0, "too_close_to_tell": 1}, "on_each_pair's_order": {"agree": 2, "disagree": 0, "too_close_to_tell": 1}}, "DD-r²SCAN against HSE06": {"on_each_member's_sign": {"agree": 2, "disagree": 0, "too_close_to_tell": 1}, "on_each_pair's_order": {"agree": 2, "disagree": 0, "too_close_to_tell": 1}, "mean_difference": 0.2, "mean_absolute_difference_as_percent_of_the_mean_size": 3.9, "mean_absolute_difference_in_changes_between_members_as_percent_of_their_mean_size": 4.8}, "r²SCAN against HSE06": {"on_each_member's_sign": {"agree": 3, "disagree": 0}, "on_each_pair's_order": {"agree": 2, "disagree": 0, "too_close_to_tell": 1}, "mean_difference": 0.133, "mean_absolute_difference_as_percent_of_the_mean_size": 2.6, "mean_absolute_difference_in_changes_between_members_as_percent_of_their_mean_size": 4.8}}}]}